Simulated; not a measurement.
{"reaction": "Ti(OH)I3 + H2O → Ti(OH)2I2 + HI", "what": "Protolysis in the gas: the OH of H2O takes the place of I on Ti, and that leaves with its H.", "about": "One reaction of two uncharged molecules in the gas. The first is a precursor for atomic layer or chemical vapour deposition, a fragment of one or the product of its earlier exchanges, and the other a co-reactant, etchant, by-product or radical that it may meet. Such reactions run where doses overlap, and are only analogues of those on a surface. The reaction was listed by rule, so the same pair may react faster in another way, and its molecules may never have been made. Each is taken as a monomer, though some, such as BH3 and many of Al's, dimerise. Formulas show which atoms are joined, and no multiple bonds.", "method": {"program": "PySCF 2.15.1, in Gaussian basis sets with density fitting. Elements beyond Kr have scalar-relativistic core potentials, and lighter ones no relativity.", "search": "The learned potential OrbMol-v2 searched each molecule's shapes, conformers and spins. It sought the path from random guesses with the bonds half made, and by drawing the free molecules together, and followed each saddle down on both sides. Isomers of one complex are taken to interconvert freely.", "structures": "The lowest few forms of each molecule and the lowest path's saddles were relaxed in ωB97X-D3(BJ), in def2-TZVP with def2-SVP on C and H. So were that path's intermediates, and the reactants' complex and the deepest one where the potential binds them by over 34 kJ/mol, in one whole spin. That functional also gave the harmonic vibrations (by finite differences), the dipoles, the Mayer bond orders and the Hirshfeld charges, whose free atoms are spherical, spin-restricted Hartree–Fock ones.", "energies": "Single points on those structures in def2-TZVPD, with no counterpoise correction. ωB97M-V is the main method, and each molecule has the spin that is lowest in it. Open shells are unrestricted, and so is a singlet saddle, pair's complex or molecule with a partly filled d shell, where ωB97X-D3(BJ) finds that lower. Those states were tested for stability only in that functional, from which the others start. The d⁰ molecules of Cr, Ru and Os were tested too, unless a doubt says otherwise, but are taken as open shells only where all four functionals prefer that by 8 kJ/mol or more, since exact exchange favours it. Other singlet molecules are restricted and untested. r²SCAN has no exact exchange, and usually puts barriers too low. Spin–orbit coupling is left out, but for the levels of free O, OH and halogen atoms, which are from separate first-order PBE0 runs in our DFT code.", "CCSD(T)": "On restricted Hartree–Fock orbitals with a frozen core, in def2-TZVPP, plus MP2's change on going to def2-QZVPP. It isn't extrapolated to a complete basis. Transition metals' outer s and p shells, and the d shells of Ga to Br and In to I, are correlated in these valence bases with no counterpoise correction, which overbinds their saddles and complexes (by up to 26 kJ/mol, or 39%, in a few tests in MP2).", "thermal_terms": "Ideal gases at 1 bar, of rigid rotors with unscaled harmonic vibrations, each in one conformer. The entropy of modes under about 100 cm⁻¹ is damped by Grimme's formula. All the methods share these terms.", "rates": "Transition-state theory from the free reactants over each saddle, with Eckart's tunnelling. That is in series with their meeting, as hard spheres 5 Å across, and with the products' parting, by detailed balance with such a meeting (or for a single product, with its falling apart at kT/h). They're forward rates, in the limit of high pressure, with any complex in a steady state. An error of 10 kJ/mol changes one eightfold at 300 °C. The shared entropies' error can be tenfold too, and isn't in the spread."}, "known_errors": ["Against measurements on small molecules, ωB97M-V missed three of our five marks. Its reaction enthalpies are off by 7 kJ/mol on average (8%) in 27 cases with no transition metal, which passed, and by 20 (24%) in 14 with one, which missed. Its 16 rates of abstraction are off threefold on average, which passed. Its 12 other rates are off twentyfold, and their changes between like cases by 106%, which missed. The worst are its only two of transition metals: Ti(NMe2)4 with NH3 is ten million times too slow, for no known reason, and Fe(CO)4 with H2, which changes spin, 20,000 times too fast. Its 20 activation energies are off by 7 kJ/mol (42%), which missed. In that order CCSD(T), which lacks that Ti case, is off by 6%, 16%, elevenfold, eightfold and 21%. Four more cases have no calculated rate. Nearly all the rates are of silanes and germanes, and none is of Mo, W, Ru, Rh or Ir, nor of an exchange between centres, a silylation, an addition to an oxo or a transfer of O.", "In 47 random cases with a rate, most of them small, a separate search from other random starts gave one over ten times higher in 1 (2%), by 300,000 times, and over ten times lower in 2.", "DFT refines only the potential's lowest saddle for a stage, unless that fails. "], "molecules": {"Ti(OH)I3": {"spin": "singlet", "reacting_bonds": ["Ti–I 2.51 Å, order 1.23"], "dipole_D": 2.57, "symmetry_number": 3}, "H2O": {"spin": "singlet", "reacting_bonds": ["H–O 0.96 Å, order 1.00"], "dipole_D": 2.05, "symmetry_number": 2}, "Ti(OH)2I2": {"spin": "singlet", "reacting_bonds": ["Ti–O 1.76 Å, order 1.17"], "dipole_D": 0.66, "symmetry_number": 2}, "HI": {"spin": "singlet", "reacting_bonds": ["H–I 1.61 Å, order 0.99"], "dipole_D": 0.51, "symmetry_number": 1}}, "reaction_enthalpy_at_298_K_kJ_mol": {"ωB97M-V": -7.0, "PW6B95-D3(BJ)": 9.6, "PBE0-D3(BJ)": 8.1, "r²SCAN-D4": 1.6, "CCSD(T)": 13.7, "range": "20.7 kJ/mol, of values near zero", "signs": "differ"}, "of_which_zero_point_kJ_mol": -8.6, "reaction_entropy_at_298_K_J_mol_K": -2.7, "ωB97M-V_reaction_free_energy_at_1_bar_kJ_mol": {"100 °C": -6.5, "200 °C": -7.2, "300 °C": -8.2, "400 °C": -9.4}, "paths": [{"whole_spin": "singlet", "tries": 240, "path": "The lowest found. A lower one may exist.", "stages": [{"saddle_between": "the reactants' complex and the products' complex, by descents in DFT", "imaginary_mode_cm-1": "923i", "enthalpy_over_the_free_reactants_at_298_K_kJ_mol": {"ωB97M-V": 29.5, "PW6B95-D3(BJ)": 35.3, "PBE0-D3(BJ)": 25.7, "r²SCAN-D4": 17.9, "CCSD(T)": 39.2, "range": "21.3 kJ/mol, 72% of their mean size", "signs": "agree"}, "of_which_zero_point_kJ_mol": -8.4, "entropy_at_298_K_J_mol_K": -143.6, "parting": ["Ti–I 3.30 Å, order 0.30", "H–O 1.30 Å, order 0.29"], "forming": ["Ti–O 1.89 Å, order 0.77", "H–I 1.80 Å, order 0.64"], "charge_on_the_first_reactants_atoms_e": -0.05, "structure_Å": "Ti 0.00 0.00 0.00; I -2.27 2.11 1.16; I -0.71 0.61 -2.34; I 2.13 -1.32 -0.32; O -1.12 -1.09 0.78; H -1.94 -0.84 1.23; O 0.66 1.45 1.02; H 1.55 1.78 1.19; H -0.47 2.05 1.28"}], "lowest_complexes_found": [{"what": "the reactants' complex", "enthalpy_over_the_free_reactants_at_298_K_kJ_mol": {"ωB97M-V": -40.8, "PW6B95-D3(BJ)": -36.2, "PBE0-D3(BJ)": -37.1, "r²SCAN-D4": -37.9, "range": "4.6 kJ/mol, 12% of their mean size", "signs": "agree"}, "entropy_at_298_K_J_mol_K": -138.7, "parting": ["Ti–I 2.60 Å, order 1.04", "H–O 0.97 Å, order 0.94"], "forming": ["Ti–O 2.25 Å, order 0.39", "H–I 2.74 Å, order 0.04"], "charge_on_the_first_reactants_atoms_e": -0.17}]}], "rates": {"°C": [100, 200, 300, 400], "log10_rate_constant_cm3_per_molecule_and_s": {"ωB97M-V": [-17.8, -16.9, -16.2, -15.7], "PW6B95-D3(BJ)": [-18.6, -17.5, -16.8, -16.2], "PBE0-D3(BJ)": [-17.3, -16.5, -15.9, -15.4], "r²SCAN-D4": [-16.2, -15.6, -15.2, -14.8], "CCSD(T)": [-19.2, -18.0, -17.1, -16.5], "range": [3.0, 2.4, 1.9, 1.7]}, "ωB97M-V_log10_chance_per_collision": [-8.5, -7.7, -7.0, -6.6], "ωB97M-V_limited_at_300_°C_by": "a saddle", "ωB97M-V_tunnelling_factor_at_the_highest_saddle": [1.8, 1.4, 1.3, 1.2]}, "doubts": ["Some of these results are doubtful; see the notes after them."], "notes_on_the_results": {"doubts": ["Ti(OH)I3 has an imaginary mode, of 126i cm⁻¹, which is counted as real. A lower structure may lie near."]}, "run_times": ["search over shapes, conformers and spins, with the learned potential OrbMol-v2, 4 runs (2 to 7 atoms): 7 to 30 s each on 4 vCPUs (AMD EPYC, Intel Xeon).", "ωB97X-D3(BJ) relaxations and vibrations, and single points in four functionals, in PySCF, 2 runs (6 to 7 atoms): 453 to 546 s each on 8 vCPUs (AMD EPYC, Intel Xeon).", "ωB97X-D3(BJ) relaxations and vibrations, and single points in four functionals, in PySCF, 2 runs (2 to 3 atoms): 11 to 18 s each on 4 vCPUs (AMD EPYC).", "search for a reaction's path, with the learned potential OrbMol-v2, 2 runs (9 atoms): 218 to 364 s each on 16 vCPUs (AMD EPYC).", "ωB97X-D3(BJ) saddle search and vibrations, and single points in four functionals, in PySCF (9 atoms): 4,828 s on 8 vCPUs (Intel Xeon).", "ωB97X-D3(BJ) relaxation of a complex, its vibrations, and single points in four functionals, in PySCF (9 atoms): 1,209 s on 8 vCPUs (AMD EPYC).", "CCSD(T) in a triple-zeta basis, and MP2 in that and a quadruple-zeta one, in PySCF, 3 runs (6 to 9 atoms): 867 to 3,452 s each on 16 vCPUs (AMD EPYC).", "CCSD(T) in a triple-zeta basis, and MP2 in that and a quadruple-zeta one, in PySCF, 2 runs (2 to 3 atoms): 5 s each on 4 vCPUs (AMD EPYC)."]}